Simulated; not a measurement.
{"formula": "Hf5Ge3N", "space_group": "P6_3/mcm", "property": "Bader charges", "method": {"name": "r²SCAN, with Bader's analysis of the density", "program": "our DFT code", "known_error": "In our tests on over 100 crystals, our DFT code's and VASP's mean charges of an element differed by 0.01 e in the median, and by about 0.3 e at most, in perchlorates, where our DFT code's match a calculation with all the electrons."}, "notes": ["Sites are numbered by element in the order of the structure's list, and are given only where an element's atoms differ by 0.05 e or more.", "A Bader charge is not an oxidation state: in a salt it's usually smaller, and in an alloy it also counts how the atoms share the space.", "Our own script averages the atoms' charges, and gives any maximum of the density on a bond between two like atoms of a non-metal or metalloid to those atoms.", "Electrons between the atoms, as in an electride, count as an atom's unless the density has a maximum there.", "The values leave out spin–orbit coupling."], "structure": {"cell": {"a": 7.88, "c": 5.581}, "sites": [["Hf", "4d", "1/3", "2/3", 0], ["Hf", "6g", 0.2334, 0, 0.25], ["Ge", "6g", 0.5964, 0, 0.25], ["N", "2b", 0, 0, 0]], "relaxed_in": "r²SCAN", "starting_structure": "a guess, made by putting other elements into a known structure and scaling its cell"}, "values": {"mean_charges_e": {"Hf": 1.43, "Ge": -1.76, "N": -1.86}, "charges_of_unlike_sites_e": {"Hf1": 1.13, "Hf2": 1.62}, "mean_basin_volumes_Å3": {"Hf": 14.2, "Ge": 22.5, "N": 11.9}}, "ground_state": {"method": "r²SCAN", "program": "our DFT code", "energy_above_hull_meV_per_atom": 0, "magnetic_order": "none"}, "run_times": {"this_property": ["Our DFT code, r²SCAN single point with Bader charges (18 atoms, 441 k-points): 25 s on 16 vCPUs (AMD EPYC)."]}}